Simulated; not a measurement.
{"formula": "Mg6RhGa2", "space_group": "P-62m", "property": "plasma frequency and Fermi velocity", "method": {"name": "r²SCAN", "program": "The DFT code and BoltzTraP2 26.3.1", "known_error": "In our tests on 28 metals, its plasma frequencies missed the measured ones by 13% in the median and were mostly too high, most of all in the magnets Fe and FeSn, at 1.7 and 2.6 times the measured."}, "notes": ["BoltzTraP2 interpolated the bands from 285 irreducible k-points. The sums over the Fermi surface are at 300 K, without spin–orbit coupling. The plasma frequency is Drude's, unscreened. All electrons are taken to have one mean free path λ, which isn't calculated. Correlations that make electrons heavier are left out."], "structure": {"cell": {"a": 7.824, "c": 3.182}, "sites": [["Mg", "3f", 0.3707, 0, 0], ["Mg", "3g", 0.7311, 0, 0.5], ["Rh", "1a", 0, 0, 0], ["Ga", "2d", "1/3", "2/3", 0.5]], "relaxed_in": "r²SCAN", "starting_structure": "a guess, made by putting other elements into a known structure and scaling its cell"}, "values": {"plasma_frequency_eV": 4.76, "rms_fermi_velocity_1e5_m_per_s": 7.78, "resistivity_times_mean_free_path_1e-16_ohm_m2": 18.1, "lowest_plasma_frequency_eV": 4.49, "highest_plasma_frequency_eV": 5.26, "resistivity_times_mean_free_path_along_best_axis_1e-16_ohm_m2": 15.5, "resistivity_times_mean_free_path_along_worst_axis_1e-16_ohm_m2": 19.7}, "ground_state": {"method": "r²SCAN", "program": "dft", "energy_above_hull_meV_per_atom": 34, "magnetic_order": "none"}, "notes_on_the_results": {"notes": ["The plasma frequency is 4.49 eV in the ab plane and 5.26 along c, with a root mean square of 4.76. On their own k-mesh, these sums have 0.27 states per eV and atom at the Fermi level.", "The resistivity times λ is 19.7 × 10⁻¹⁶ Ω m² in the ab plane and 15.5 along c, with a harmonic mean of 18.1."]}, "run_times": {"this_property": ["r²SCAN single point with band energies (9 atoms, 300 k-points, bands at 56 k-points): 20 s on 4 vCPUs (AMD EPYC).", "r²SCAN single point with band energies, 4 runs (9 atoms, 300 k-points): from 10 s (bands at 285 k-points) to 15 s (bands at 320 k-points) on 16 vCPUs (AMD EPYC), summing to 50 s.", "BoltzTraP2, band interpolation and Boltzmann transport, 3 runs (9 atoms): from 10 s (4 bands, 56 irreducible k-points) to 13 s (5 bands, 285 irreducible k-points) on 4 vCPUs (AMD EPYC), summing to 35 s.", "Together these used 17 vCPU-minutes."]}}